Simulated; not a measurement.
{"formula": "CaAg2F8", "space_group": "P4/mcc", "property": "elastic stiffness", "method": {"name": "r²SCAN, from the stresses under strains of about 1% with the atoms relaxed, at 0 K", "program": "dft", "known_error": "In our tests of r²SCAN on semiconductors and insulators without moments, the bulk modulus was typically 6% from the measured one (167 crystals), and the shear modulus 4%, mostly too high (57)."}, "notes": ["The constants are the independent ones, in Voigt's notation, with x along a and y in the plane of a and b.", "The first three moduli are a polycrystal's, as Hill's means of Reuss's and Voigt's bounds, and they give the sound speeds and the Debye temperature. The hydrostatic bulk modulus is a single crystal's, in the limit of zero pressure. The minimum conductivity is Cahill's estimate of what vibrations alone would carry in the same solid fully disordered, at high temperature, and isn't the crystal's.", "An elastically stable crystal can still have unstable vibrations.", "The remaining notes are on the crystal's structure and ground state.", "In our tests on oxides and fluorides of Cu or Ag that is beyond divalent, the gap in r²SCAN was typically 45 to 65% narrower than HSE06's, which may itself be too wide."], "structure": {"cell": {"a": 5.583, "c": 10.602}, "sites": [["Ag", "4e", 0, 0.5, 0], ["Ca", "2a", 0, 0, 0.25], ["F", "16n", 0.1594, 0.3081, 0.1251]], "relaxed_in": "r²SCAN", "starting_structure": "a guess, made by putting other elements into another crystal's structure, and relaxing or resizing it with learned potentials"}, "values": {"bulk_modulus_GPa": 26.9, "shear_modulus_GPa": 18.8, "young_modulus_GPa": 45.7, "poisson_ratio": 0.22, "elastically_stable": true, "elastic_constants_GPa": {"C11": 47.6, "C12": 4.9, "C13": 19.6, "C33": 71.8, "C44": 17.9, "C66": 18.4}, "density_g_per_cm3": 4.1, "hydrostatic_bulk_modulus_GPa": 25.5, "bulk_modulus_bounds_GPa": [25.5, 28.4], "shear_modulus_bounds_GPa": [18.5, 19.0], "universal_anisotropy_index": 0.25, "bulk_over_shear_modulus": 1.43, "young_moduli_along_x_y_z_GPa": [42.2, 42.2, 57.2], "linear_compressibilities_along_x_y_z_per_TPa": [17.4, 17.4, 4.43], "longitudinal_sound_speed_km_per_s": 3.56, "transverse_sound_speed_km_per_s": 2.14, "mean_sound_speed_km_per_s": 2.37, "debye_temperature_K": 286, "minimum_lattice_thermal_conductivity_W_per_m_K": 0.72}, "ground_state": {"method": "r²SCAN", "program": "dft", "energy_above_hull_meV_per_atom": 0, "magnetic_order": "none"}, "run_times": {"this_property": ["r²SCAN relaxation in a fixed cell for the elastic constants, 5 runs (22 atoms, 64 k-points): from 11 s (2 steps) to 22 s (4 steps) on 16 vCPUs (AMD EPYC), summing to 81 s."]}}